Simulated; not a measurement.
{"series": "Hf in conducting nitrides, between the sites", "what_changes": "the host", "about": "These values are gathered from the members' own records, and the series may have further members that aren't given here. A pair of members is compared in the methods that have both. The methods disagree on it if two put it in opposite orders, each by more than any stated margin, and it's otherwise too close to tell if one is within that margin. Signs are counted likewise. A percentage is null where the mean size is within the margin. Agreement between methods doesn't show that they're right.", "quantities": [{"quantity": "the solution energy from the guest's element, in eV", "methods_and_checks": ["Calculated in the DFT code at 0 K, at r²SCAN's structures, which began from a learned potential's search. The other methods are single points. These solution energies haven't been checked against measurements."], "members": [{"member": "Ta₄N₅", "note": "In its lowest form the guest has taken a host atom's site, and pushed that atom out.", "r²SCAN": -0.82, "PBEsol": -1.0, "RPBE": -0.38, "optB86b-vdW": -0.95}, {"member": "Ta₅N₆", "note": "In its lowest form the guest has taken a host atom's site, and pushed that atom out. Its own record lists a doubt.", "r²SCAN": -0.28, "PBEsol": -0.37, "RPBE": 0.2, "optB86b-vdW": -0.39}, {"member": "NbO-type WN", "r²SCAN": -1.27, "PBEsol": -1.63, "RPBE": -1.01, "optB86b-vdW": -1.53}], "agreement": {"margin": 0.05, "all methods": {"on_each_member's_sign": {"agree": 2, "disagree": 1}, "on_each_pair's_order": {"agree": 3, "disagree": 0}}, "PBEsol against r²SCAN": {"on_each_member's_sign": {"agree": 3, "disagree": 0}, "on_each_pair's_order": {"agree": 3, "disagree": 0}, "mean_difference": -0.21, "mean_absolute_difference_as_percent_of_the_mean_size": 26.6, "mean_absolute_difference_in_changes_between_members_as_percent_of_their_mean_size": 27.3}, "RPBE against r²SCAN": {"on_each_member's_sign": {"agree": 2, "disagree": 1}, "on_each_pair's_order": {"agree": 3, "disagree": 0}, "mean_difference": 0.393, "mean_absolute_difference_as_percent_of_the_mean_size": 49.8, "mean_absolute_difference_in_changes_between_members_as_percent_of_their_mean_size": 22.2}, "optB86b-vdW against r²SCAN": {"on_each_member's_sign": {"agree": 3, "disagree": 0}, "on_each_pair's_order": {"agree": 3, "disagree": 0}, "mean_difference": -0.167, "mean_absolute_difference_as_percent_of_the_mean_size": 21.1, "mean_absolute_difference_in_changes_between_members_as_percent_of_their_mean_size": 15.2}}}, {"quantity": "the migration barrier as an interstitial, along the easiest direction, in eV"}]}